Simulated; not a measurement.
{"title": "Ordered monolayers of R–COOH (R = 11-hydroxyundecyl) on bare Pt(111)", "method": "Plane-wave PAW DFT in VASP 6.6.1, at 0 K with no vibrations. rev-vdW-DF2 relaxed the structures, and r²SCAN+rVV10, optB88-vdW and BEEF-vdW are single points on those. The three vdW-DFs use VASP's recommended PAW datasets at 500 eV, and r²SCAN+rVV10 harder ones at 600 eV. The single points have real-space projectors, a dipole correction and on a metal a finer mesh of k-points than the relaxations. Smearing is Gaussian, of 0.15 eV on a metal and otherwise 0.03, and energies are extrapolated to none. At each density, rigid molecules with extended chains were packed from random starts, the learned potential PET-MAD-S with D3 relaxed and varied the best of those, and DFT relaxed the lowest few. The free molecule is the lowest of up to four conformers, with its chain extended.", "known_errors": "This kind of calculation missed our marks against measured monolayers, each of which was compared at its measured density, or else at the one with the lowest energy per molecule. For 33 layers the change of work function was off by 0.5 to 0.6 eV (69 to 87%, by the functional), mostly too negative, which is about as poor as guessing one value. Only 8 of those were measured from a clean face, and there rev-vdW-DF2 was off by 0.4 eV (56%). The tilts of 22 were off by 23° (109%), mostly too large. The thicknesses of 13 were off by 18%, and the densities of 18 by 19%, both mostly too small. The energies are unchecked. A second, harder search of 55 random layers found a packing over 0.1 eV lower for 3 of them, by up to 0.3 eV (16%). It moved their changes of work function, which depend strongly on the packing, by about 0.14 eV (12%) on average, and by up to 1.6 eV. Finer k-points moved 16 layers' energies by at most 0.02 eV (0.3% on average). The layer is a perfect crystal with at most three molecules in its cell, on a flat face. So small a cell can space the heads unevenly, which overstates a layer's crowding. A real layer has disordered chains, domains and pinholes, and may rebuild the face, as thiolates do on Cu, Ag and Au by binding adatoms. The search started from the stated form of the head, with acidic protons free to move, so another form may be lower. No barrier to forming the layer, or to its falling apart, was calculated. The energies leave out the entropy that a gas loses on binding, and any solvent, so they don't by themselves say which density forms. ", "face": {"name": "bare Pt(111)", "made": "The slab was cut from the bulk crystal, with 4 atomic layers. The lowest 2 are held at the bulk's places. It keeps the lattice constants of r²SCAN+rVV10, and was relaxed again in each layer's own cell."}, "molecule": {"formula": "C₁₂H₂₄O₃", "smiles": "OC(=O)CCCCCCCCCCCO", "R": "11-hydroxyundecyl"}, "equation": "R–COOH → RCOO* + ½ H₂", "notation": "* marks what is on the face, and a negative energy is downhill from the clean face and the gas. A tilt is from the face's normal, and the thickness runs from the clean face's highest atom to each molecule's highest, both other than H, and is averaged over the cell's molecules. The change of work function is that of the vacuum level over the face, against that under the slab.", "layers": [{"molecules_per_nm²": 5.0, "area_per_molecule_Å²": 20.0, "molecules_in_the_cell": 1, "k_points": "10×10", "energy_of_the_equation_per_molecule_eV": {"rev-vdW-DF2": -1.16, "r²SCAN+rVV10": -1.34, "optB88-vdW": -1.62, "BEEF-vdW": -0.57}, "energy_per_area_in_rev-vdW-DF2_eV_per_nm²": -5.8, "change_of_work_function_eV": {"rev-vdW-DF2": -2.93, "r²SCAN+rVV10": -2.94, "optB88-vdW": -2.86, "BEEF-vdW": -2.69}, "work_function_of_the_clean_slab_eV": {"rev-vdW-DF2": 5.98, "r²SCAN+rVV10": 5.84, "optB88-vdW": 5.99, "BEEF-vdW": 5.92}, "tilt_of_each_tail_degrees": [33], "thickness_Å": 15.4, "gauche_bonds_within_the_cell's_tails": 0, "each_molecule's_bonds_to_the_face_Å": ["O–Pt 2.11, O–Pt 2.13"], "packings_relaxed_with_the_potential": 59, "DFT's_other_packings_above_it_eV_per_molecule": [0.01, 0.02]}, {"molecules_per_nm²": 4.28, "area_per_molecule_Å²": 23.4, "molecules_in_the_cell": 2, "k_points": "7×7", "energy_of_the_equation_per_molecule_eV": {"rev-vdW-DF2": -1.19, "r²SCAN+rVV10": -1.37, "optB88-vdW": -1.63, "BEEF-vdW": -0.51}, "energy_per_area_in_rev-vdW-DF2_eV_per_nm²": -5.1, "change_of_work_function_eV": {"rev-vdW-DF2": -2.45, "r²SCAN+rVV10": -2.45, "optB88-vdW": -2.4, "BEEF-vdW": -2.27}, "work_function_of_the_clean_slab_eV": {"rev-vdW-DF2": 5.98, "r²SCAN+rVV10": 5.83, "optB88-vdW": 5.99, "BEEF-vdW": 5.92}, "tilt_of_each_tail_degrees": [43, 45], "thickness_Å": 13.6, "gauche_bonds_within_the_cell's_tails": 0, "each_molecule's_bonds_to_the_face_Å": ["O–Pt 2.10, O–Pt 2.17", "O–Pt 2.10, O–Pt 2.10"], "packings_relaxed_with_the_potential": 80, "DFT's_other_packings_above_it_eV_per_molecule": [0.0, 0.07]}, {"molecules_per_nm²": 3.75, "area_per_molecule_Å²": 26.7, "molecules_in_the_cell": 1, "k_points": "8×9", "energy_of_the_equation_per_molecule_eV": {"rev-vdW-DF2": -1.15, "r²SCAN+rVV10": -1.3, "optB88-vdW": -1.58, "BEEF-vdW": -0.7}, "energy_per_area_in_rev-vdW-DF2_eV_per_nm²": -4.3, "change_of_work_function_eV": {"rev-vdW-DF2": -1.7, "r²SCAN+rVV10": -1.7, "optB88-vdW": -1.66, "BEEF-vdW": -1.51}, "work_function_of_the_clean_slab_eV": {"rev-vdW-DF2": 5.99, "r²SCAN+rVV10": 5.84, "optB88-vdW": 6.0, "BEEF-vdW": 5.92}, "tilt_of_each_tail_degrees": [49], "thickness_Å": 12.6, "gauche_bonds_within_the_cell's_tails": 0, "each_molecule's_bonds_to_the_face_Å": ["O–Pt 2.11, O–Pt 2.13"], "packings_relaxed_with_the_potential": 77, "DFT's_other_packings_above_it_eV_per_molecule": [0.06, 0.09]}], "between_the_densities": {"molecules_per_nm²_with_the_lowest_energy_per_molecule": {"rev-vdW-DF2": 4.28, "r²SCAN+rVV10": 4.28, "optB88-vdW": 4.28, "BEEF-vdW": 3.75}, "one_density_is_within_0.05_eV_of_the_lowest_in_every_method": false, "energy_of_each_added_molecule_eV": {"from 3.75 to 4.28 per nm²": {"rev-vdW-DF2": -1.5, "r²SCAN+rVV10": -1.9, "optB88-vdW": -2.0, "BEEF-vdW": 0.8}, "from 4.28 to 5.00 per nm²": {"rev-vdW-DF2": -0.9, "r²SCAN+rVV10": -1.1, "optB88-vdW": -1.6, "BEEF-vdW": -0.9}}, "note": "An added molecule's energy is a small difference between two layers, which magnifies their errors several times."}, "structure_of_one_layer": {"molecules_per_nm²": 5.0, "cell_Å": [[-4.163, 2.404, 0.0], [0.0, -4.807, 0.0], [0.0, 0.0, 42.0]], "atoms_Å": ["Pt -1.39 -0.80 1.00 held", "Pt 0.00 -1.60 3.27 held", "Pt -2.74 0.01 5.56", "Pt -1.29 -0.86 7.89", "Pt -2.78 1.60 1.00 held", "Pt -1.39 0.80 3.27 held", "Pt -4.15 2.37 5.56", "Pt -2.67 -3.26 7.87", "Pt 0.00 -3.21 1.00 held", "Pt -2.78 -1.60 3.27 held", "Pt -1.37 -2.41 5.52", "Pt -4.08 -0.84 7.78", "O -1.53 -1.01 10.00", "C -2.21 -1.95 10.53", "O -2.67 -3.00 9.97", "C -2.56 -1.78 12.00", "C -2.85 -3.07 12.74", "C -3.37 -2.84 14.16", "C -3.68 -4.13 14.91", "C -4.25 -3.90 16.31", "C -4.56 -5.19 17.06", "C -5.14 -4.96 18.45", "C -5.46 -6.25 19.20", "C -6.05 -6.02 20.59", "C -6.36 -7.32 21.33", "C -6.97 -7.09 22.70", "O -7.23 -8.39 23.29", "H -1.77 -1.18 12.48", "H -3.47 -1.14 11.99", "H -1.93 -3.69 12.77", "H -3.59 -3.65 12.16", "H -4.29 -2.22 14.10", "H -2.64 -2.24 14.73", "H -2.75 -4.73 14.99", "H -4.39 -4.74 14.32", "H -5.17 -3.29 16.23", "H -3.54 -3.29 16.90", "H -3.64 -5.80 17.14", "H -5.27 -5.80 16.46", "H -6.06 -4.35 18.37", "H -4.44 -4.35 19.05", "H -4.54 -6.85 19.30", "H -6.16 -6.86 18.60", "H -5.35 -5.41 21.20", "H -6.97 -5.41 20.51", "H -5.44 -7.91 21.44", "H -7.06 -7.93 20.73", "H -6.27 -6.51 23.33", "H -7.90 -6.51 22.62", "H -7.75 -8.25 24.10"]}, "run_times": ["rev-vdW-DF2 relaxation of a molecule in VASP, with the learned potential PET-MAD-S choosing the steps, 3 runs (39 atoms): 444 to 536 s each on 32 vCPUs (AMD EPYC).", "single points of a molecule in VASP, in rev-vdW-DF2, optB88-vdW, BEEF-vdW (39 atoms): 585 s on 32 vCPUs (AMD EPYC).", "single points of a molecule in VASP, in r²SCAN+rVV10 (39 atoms): 527 s on 32 vCPUs (AMD EPYC).", "rev-vdW-DF2 relaxation of a molecule in VASP, with the learned potential PET-MAD-S choosing the steps (2 atoms): 160 s on 8 vCPUs (AMD EPYC).", "single points of a molecule in VASP, in rev-vdW-DF2, optB88-vdW, BEEF-vdW (2 atoms): 206 s on 8 vCPUs (AMD EPYC).", "single points of a molecule in VASP, in r²SCAN+rVV10 (2 atoms): 183 s on 8 vCPUs (AMD EPYC).", "search over packings with the learned potential PET-MAD-S and D3, 2 runs (50 to 54 atoms): 197 to 294 s each on 16 vCPUs (AMD EPYC).", "rev-vdW-DF2 relaxation in VASP, with the learned potential PET-MAD-S choosing the steps, 11 runs (12 to 50 atoms): 615 to 2,079 s each on 16 vCPUs (AMD EPYC, Intel Xeon).", "single points in VASP, in rev-vdW-DF2, optB88-vdW, BEEF-vdW, 6 runs (12 to 50 atoms): 1,531 to 3,482 s each on 16 vCPUs (AMD EPYC).", "single points in VASP, in r²SCAN+rVV10, 6 runs (12 to 104 atoms): 1,917 to 10,432 s each on 32 vCPUs (AMD EPYC, Intel Xeon).", "single points in VASP, in rev-vdW-DF2, with spin (50 atoms): 1,527 s on 16 vCPUs (AMD EPYC).", "search over packings with the learned potential PET-MAD-S and D3 (104 atoms): 896 s on 32 vCPUs (AMD EPYC).", "rev-vdW-DF2 relaxation in VASP, with the learned potential PET-MAD-S choosing the steps, 6 runs (54 to 104 atoms): 1,138 to 6,778 s each on 32 vCPUs (AMD EPYC, Intel Xeon).", "single points in VASP, in rev-vdW-DF2, optB88-vdW, BEEF-vdW, 4 runs (54 to 104 atoms): 1,895 to 4,976 s each on 32 vCPUs (AMD EPYC, Intel Xeon).", "single points in VASP, in rev-vdW-DF2, with spin, 2 runs (54 to 104 atoms): 624 to 1,963 s each on 32 vCPUs (AMD EPYC)."]}